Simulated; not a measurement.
{"material": "Fd-3m Gd₂Ti₂O₇(110) on Fm-3m PbS(110)", "family": "junctions of semiconductors and insulators", "design": {"substrate": "PbS", "film": "Gd2Ti2O7", "fit": 1}, "method": "One abrupt interface between two stoichiometric slabs in vacuum, at 0 K, with the film strained to the substrate. Indices are on the axes of each space group's standard setting. Each crystal was relaxed beforehand in r²SCAN+rVV10 in VASP. The learned potential PET-MAD ranked its faces and endings, and with D3 chose the arrangement, and but for magnetic metals and some other magnets set the film's thinning and inner displacements and each slab's far face, which DFT holds as they are. r²SCAN+rVV10 in our DFT code (PAW, 480 eV, dipole correction) relaxed up to 6 Å on each side of the interface, and the same atoms of each slab alone, for up to three pairs of endings. The values are those of the pair with the highest work of separation less the cost of its two cuts, which is the potential's. Band edges are those of the unstrained bulk crystals in HSE06, plus any spin–orbit shift, lined up by the atoms' potentials in each slab's middle, and followed to the interface along any field there. The spin–orbit shifts of PbS are HSE06's own, on that build. They're how far the whole zone's edges move, against the mean potential, when the coupling is turned on. The spin–orbit shifts of Gd₂Ti₂O₇ are from r²SCAN in VASP.", "check_against_measurements": {"summary": "The valence offsets were compared with published measurements on 103 pairs, whatever face was measured, and the conduction offsets on 40, many of them derived from measured gaps. They were 0.91 and 0.93 eV off (root mean square). Half of the valence offsets were within 0.38 eV, but 19 missed by over 1 eV, and the worst by 3.9 eV. Sorted afterwards, those with a face that is said to be made neutral by a partly filled plane, or with a warning of a field, did no better than predicting no change, and those with a gap of over 6 eV were about 1.2 eV off. The work and the dipole are unchecked. About a fifth of the library was added after this comparison: most of its magnets, ordered alloys and semimetals, every crystal of over 24 atoms, and those with Pr, Nd or a noble gas.", "properties": {"valence offset": {"bar": "missed, with a mean error in a change of 0.92 eV, against a bar of 0.35 and 1.76 for predicting no change", "least_change_taken_as_resolved": "0.95 eV"}, "conduction offset": {"bar": "missed, with a mean error in a change of 0.70 eV, against a bar of 0.35 and 1.42 for predicting no change", "least_change_taken_as_resolved": "0.95 eV"}}}, "known_limit": "Where our DFT code holds a lanthanide's 4f shell in the core, it uses pslibrary's PAW files with an added f projector. That projector was set by agreement with VASP, so a repeat in VASP isn't wholly independent. Our DFT code often warns that a k-mesh, which is shifted off Γ, lacks the crystal's symmetry. For 107 bulk crystals with that warning, the HSE06 gaps were within 0.1 eV of VASP's. Its effect on the slabs is untested.", "warnings": ["The 4f electrons of Gd are held in the core, as for a trivalent atom, by pslibrary's PAW files with an added f projector that was set by agreement with VASP.", "Nothing tests how far the two crystals would react in time, or whether this interface could be grown. Other faces, endings or oxygen contents can give very different values."], "caution": "Some of these results are doubtful; see the notes after them.", "substrate": {"formula": "PbS", "space_group": "Fm-3m", "lattice_lengths_A": [5.944, 5.944, 5.944], "face": "(110)", "cells_in_the_ending": 1, "outer_planes_before_relaxing": "PbS, PbS at 2.1 Å", "on_the_relaxed_bare_face": "each element's outermost atom lies at a depth of 0.0 Å for Pb and 0.1 Å for S", "hse06_gap_eV": 0.3, "r2scan_rvv10_gap_without_spin_orbit_coupling_eV": 0.59, "spin_orbit_coupling_included": true, "bare_ionisation_energy_eV": 4.56, "bare_electron_affinity_eV": 4.26}, "film": {"formula": "Gd2Ti2O7", "space_group": "Fd-3m", "lattice_lengths_A": [10.132, 10.132, 10.132], "face": "(110)", "cells_in_the_ending": 1, "outer_planes_before_relaxing": "O₂, GdTi at 0.3 Å, O₂ at 0.7 Å, Gd₂Ti₂O₆ at 2.1 Å (the cut goes through a plane of O₄, and leaves it partly filled, with O₂)", "on_the_relaxed_bare_face": "each element's outermost atom lies at a depth of 0.0 Å for O, 0.3 Å for Gd and 0.4 Å for Ti", "note": "The lattice lengths are the unstrained crystal's, and the bare levels the strained film's.", "hse06_gap_eV": 4.49, "r2scan_rvv10_gap_without_spin_orbit_coupling_eV": 3.29, "spin_orbit_coupling_included": true, "bare_ionisation_energy_eV": 7.01, "bare_electron_affinity_eV": 2.52}, "fit": "1 cell of Gd₂Ti₂O₇(110) on 3 of PbS(110), with [1-10] along [1-1-2], in 75.0 Å² and 198 atoms; the film is strained by +1.6% and +1.6% in the plane and −1.0% along its normal", "values": {"valence_offset_eV": -3.9, "conduction_offset_eV": 0.29, "work_of_separation_J_per_m2": 0.54, "shortest_distance_across_A": 2.38, "interface_dipole_eV": -1.45, "alignment": "straddling (type I), with the lower conduction edge in PbS and the higher valence edge in PbS"}, "standard_errors": {"valence_offset_eV": 0.2, "conduction_offset_eV": 0.2, "interface_dipole_eV": 0.2}, "definitions": {"valence_offset_eV": "The film's valence edge less the substrate's.", "conduction_offset_eV": "The film's conduction edge less the substrate's.", "work_of_separation_J_per_m2": "The energy to part the interface into two relaxed slabs, with the film still strained.", "shortest_distance_across_A": "The shortest distance between an atom of the substrate and one of the film.", "interface_dipole_eV": "How far joining raises the film's levels against the substrate's, from where a common vacuum level puts them.", "standard_errors": "Rough allowances for tied endings, a field in a slab, charge in r²SCAN's bands or a semimetal's gap on the k-mesh. They aren't statistical, and leave out the method's own error."}, "search": ["the learned potential PET-MAD, with D3's dispersion, relaxed 32 placings, and has a work of separation of 0.74 J/m² for this one", "PbS ends, before relaxing and in one cell of its face, in PbS, PbS at 2.1 Å", "Gd₂Ti₂O₇ ends, before relaxing and in one cell of its face, in O₂, GdTi at 0.3 Å, O₂ at 0.7 Å, Gd₂Ti₂O₆ at 2.1 Å (the cut goes through a plane of O₄, and leaves it partly filled, with O₂)", "the potential has no spin, and was given Y in place of Gd"], "other_endings": [], "bonding": "shortest distance across 2.38 Å (O–Pb, the film's atom first); contacts within 1.17 times their covalent radii and 0.7 Å of both atoms' shortest: O–Pb 2.7 per nm² at 2.38–2.45 Å, Gd–S 1.3 per nm² at 2.66 Å", "structure": {"cell_A": [[4.203, 5.944, 0.0], [-8.407, 5.944, 0.0], [0.0, 0.0, 60.48]], "symbols": "Pb S Pb S Pb S Pb S Pb S Pb S Pb S Pb S Pb S Pb S Pb S Pb S Pb S Pb S Pb S Pb S Pb S Pb S Pb S Pb S Pb S Pb S Pb S Pb S Pb S Pb S Pb S Pb S Pb S Pb S Pb S Pb S Pb S O O Gd Ti O O Gd Gd Ti Ti O O O O O O O O O O Gd Gd Ti Ti O O O O Gd Gd Ti Ti O O O O O O O O O O Gd Gd Ti Ti O O O O Gd Gd Ti Ti O O O O O O O O O O Gd Gd Ti Ti O O O O Gd Gd Ti Ti O O O O O O O O O O Gd Gd Ti Ti O O O O Gd Gd Ti Ti O O O O O O O O O O Gd Gd Ti Ti O O O O Gd Gd Ti Ti O O O O O O O O Gd Ti O O", "substrate_atoms": 66, "positions_from_the_learned_potential_A": [[-4.2, 6.17, 7.84], [-4.21, 8.83, 7.92], [-2.1, 8.96, 9.76], [-2.1, 5.98, 9.69], [-4.2, 6.03, 12.06], [-4.2, 8.81, 12.09], [-2.1, 8.92, 14.09], [-2.1, 5.94, 14.09], [-4.2, 5.94, 16.19], [-4.2, 8.92, 16.19], [-2.1, 8.92, 18.29], [-2.1, 5.94, 18.29], [-4.2, 5.94, 20.39], [-4.2, 8.92, 20.39], [-2.1, 8.92, 22.49], [-2.1, 5.94, 22.49], [-4.22, 5.95, 24.57], [-4.22, 8.95, 24.47], [-2.02, 8.91, 26.77], [-2.0, 5.93, 26.74], [-4.32, 5.96, 28.74], [-4.12, 8.81, 28.71], [0.0, 0.22, 7.84], [-0.0, 2.88, 7.92], [2.1, 3.02, 9.76], [-6.3, 5.98, 9.69], [-0.0, 0.08, 12.06], [0.0, 2.87, 12.09], [2.1, 2.97, 14.09], [-6.3, 5.94, 14.09], [0.0, 0.0, 16.19], [-0.0, 2.97, 16.19], [-6.3, 8.92, 18.29], [-6.3, 5.94, 18.29], [0.0, 0.0, 20.39], [-0.0, 2.97, 20.39], [2.1, 2.97, 22.49], [-6.3, 5.94, 22.49], [4.18, 5.92, 24.58], [0.03, 2.97, 24.53], [1.98, 2.98, 26.87], [-6.27, 5.93, 26.7], [0.07, 0.15, 28.87], [-0.05, 2.95, 28.8], [0.0, 6.17, 7.84], [-0.0, 8.83, 7.92], [-2.1, 3.02, 9.76], [2.1, 5.98, 9.69], [-0.0, 6.03, 12.06], [0.0, 8.81, 12.09], [-2.1, 2.97, 14.09], [2.1, 5.94, 14.09], [-0.0, 5.94, 16.19], [-4.2, 2.97, 16.19], [-2.1, 2.97, 18.29], [2.1, 5.94, 18.29], [-0.0, 5.94, 20.39], [-4.2, 2.97, 20.39], [-2.1, 2.97, 22.49], [2.1, 5.94, 22.49], [-0.0, 5.93, 24.61], [-4.2, 3.01, 24.49], [-2.11, 2.96, 26.88], [1.93, 5.92, 26.75], [-0.04, 6.03, 28.67], [-0.02, 8.83, 28.67], [-1.84, 5.42, 52.62], [-0.07, 7.96, 52.64], [-1.84, 2.93, 52.29], [-0.14, 6.14, 52.3], [1.96, 6.46, 52.1], [0.28, 4.04, 52.11], [-0.94, 8.9, 50.67], [-3.02, 5.97, 50.66], [2.97, 6.07, 50.6], [0.98, 3.23, 50.59], [-2.95, 3.66, 50.65], [-2.96, 8.13, 50.69], [2.66, 4.17, 50.67], [-0.47, 1.92, 50.82], [-0.58, 6.45, 50.59], [-5.32, 5.34, 50.8], [1.98, 6.56, 49.16], [-3.88, 11.45, 49.48], [-6.38, 7.89, 49.51], [0.18, 4.01, 49.16], [-4.27, 9.06, 49.28], [-2.14, 3.09, 48.75], [-0.04, 6.07, 48.74], [-6.14, 5.93, 49.27], [-1.85, 5.54, 48.58], [-4.34, 6.44, 48.62], [-1.83, 10.0, 48.62], [-0.15, 7.95, 48.58], [1.16, 2.93, 47.14], [3.37, 5.99, 47.16], [-3.15, 6.13, 47.16], [-1.03, 9.06, 47.16], [-5.18, 9.7, 47.26], [-0.95, 2.25, 47.12], [-3.47, 4.02, 47.15], [-2.67, 7.93, 47.11], [-6.94, 6.5, 47.2], [0.72, 5.52, 47.16], [-4.37, 6.49, 45.74], [-1.87, 5.55, 45.75], [-0.17, 7.96, 45.75], [-1.87, 10.01, 45.75], [-2.07, 3.04, 45.42], [-4.17, 8.99, 45.41], [-6.27, 6.02, 45.41], [0.03, 6.02, 45.42], [-3.97, 11.49, 45.09], [1.93, 6.48, 45.09], [0.23, 4.07, 45.08], [-6.48, 7.96, 45.09], [-1.02, 8.99, 43.64], [-3.12, 6.02, 43.64], [3.18, 6.02, 43.64], [1.08, 3.05, 43.64], [-3.14, 3.8, 43.64], [-3.1, 8.24, 43.64], [2.81, 4.05, 43.64], [-0.65, 2.04, 43.64], [-0.63, 6.5, 43.64], [-5.61, 5.54, 43.64], [1.93, 6.49, 42.2], [-3.97, 11.49, 42.2], [-6.47, 7.96, 42.2], [0.23, 4.07, 42.2], [-4.17, 8.99, 41.87], [-2.07, 3.05, 41.87], [0.03, 6.02, 41.87], [-6.27, 6.02, 41.87], [-1.87, 5.55, 41.54], [-4.37, 6.48, 41.54], [-1.87, 10.02, 41.54], [-0.17, 7.96, 41.54], [1.08, 3.04, 40.1], [3.19, 6.02, 40.1], [-3.12, 6.02, 40.1], [-1.02, 8.99, 40.1], [-5.24, 9.74, 40.1], [-1.0, 2.29, 40.1], [-3.5, 4.05, 40.1], [-2.75, 7.98, 40.1], [-6.94, 6.5, 40.1], [0.7, 5.54, 40.1], [-4.37, 6.49, 38.65], [-1.87, 5.55, 38.66], [-0.17, 7.96, 38.66], [-1.87, 10.01, 38.66], [-2.07, 3.04, 38.33], [-4.17, 8.99, 38.32], [-6.27, 6.02, 38.32], [0.03, 6.02, 38.33], [-3.97, 11.49, 38.0], [1.93, 6.48, 38.0], [0.23, 4.07, 37.99], [-6.48, 7.96, 38.0], [-0.98, 8.99, 36.7], [-2.9, 6.01, 36.59], [3.11, 5.98, 36.62], [0.97, 3.0, 36.66], [-3.1, 3.79, 36.51], [-3.05, 8.23, 36.6], [2.85, 4.04, 36.58], [-0.59, 1.97, 36.63], [-0.61, 6.49, 36.53], [-5.66, 5.51, 36.52], [1.94, 6.39, 35.16], [-3.96, 11.47, 35.06], [-6.48, 7.94, 35.2], [0.22, 4.02, 35.13], [-4.27, 9.04, 34.96], [-2.17, 3.12, 34.52], [0.15, 5.9, 34.58], [-6.37, 6.09, 34.91], [-1.8, 5.51, 34.35], [-4.31, 6.61, 34.58], [-1.94, 9.92, 34.49], [-0.03, 7.89, 34.28], [1.06, 3.02, 33.29], [3.23, 5.93, 33.1], [-3.3, 6.07, 33.18], [-1.02, 9.07, 33.21], [-5.15, 9.44, 33.01], [-0.91, 2.15, 33.07], [-3.62, 4.17, 33.07], [-2.38, 7.73, 32.81], [-6.82, 6.65, 33.03], [0.95, 5.34, 32.99], [-4.4, 6.51, 31.7], [-1.73, 9.89, 31.59], [-3.76, 8.87, 31.38], [-6.31, 5.76, 31.47], [-4.01, 11.19, 31.27], [-6.31, 6.51, 29.86]], "relaxed_positions_A": [[-4.2, 6.17, 7.84], [-4.21, 8.83, 7.92], [-2.1, 8.96, 9.76], [-2.1, 5.98, 9.69], [-4.2, 6.03, 12.06], [-4.2, 8.81, 12.09], [-2.1, 8.92, 14.09], [-2.1, 5.94, 14.09], [-4.2, 5.94, 16.19], [-4.2, 8.92, 16.19], [-2.1, 8.92, 18.29], [-2.1, 5.94, 18.29], [-4.2, 5.94, 20.39], [-4.2, 8.92, 20.39], [-2.1, 8.92, 22.49], [-2.1, 5.94, 22.49], [-4.19, 6.0, 24.5], [-4.22, 8.88, 24.51], [-2.03, 8.92, 26.71], [-2.01, 5.95, 26.71], [-4.27, 5.93, 28.64], [-4.12, 8.8, 28.69], [0.0, 0.22, 7.84], [-0.0, 2.88, 7.92], [2.1, 3.02, 9.76], [-6.3, 5.98, 9.69], [-0.0, 0.08, 12.06], [0.0, 2.87, 12.09], [2.1, 2.97, 14.09], [-6.3, 5.94, 14.09], [0.0, 0.0, 16.19], [0.0, 2.97, 16.19], [-6.3, 8.92, 18.29], [-6.3, 5.94, 18.29], [0.0, 0.0, 20.39], [0.0, 2.97, 20.39], [2.1, 2.97, 22.49], [-6.3, 5.94, 22.49], [4.18, 5.96, 24.5], [0.03, 2.91, 24.55], [2.01, 3.02, 26.8], [-6.27, 5.95, 26.72], [0.09, 0.21, 28.71], [-0.02, 2.96, 28.76], [0.0, 6.17, 7.84], [-0.0, 8.83, 7.92], [-2.1, 3.02, 9.76], [2.1, 5.98, 9.69], [-0.0, 6.03, 12.06], [0.0, 8.81, 12.09], [-2.1, 2.97, 14.09], [2.1, 5.94, 14.09], [0.0, 5.94, 16.19], [-4.2, 2.97, 16.19], [-2.1, 2.97, 18.29], [2.1, 5.94, 18.29], [0.0, 5.94, 20.39], [-4.2, 2.97, 20.39], [-2.1, 2.97, 22.49], [2.1, 5.94, 22.49], [0.0, 5.97, 24.54], [-4.19, 2.95, 24.51], [-2.1, 2.99, 26.82], [1.96, 5.95, 26.73], [-0.03, 6.07, 28.62], [-0.03, 8.84, 28.67], [-1.84, 5.41, 52.69], [-0.08, 7.96, 52.7], [-1.85, 2.92, 52.35], [-0.14, 6.13, 52.36], [1.95, 6.46, 52.17], [0.27, 4.04, 52.18], [-0.95, 8.9, 50.73], [-3.03, 5.96, 50.73], [2.96, 6.06, 50.66], [0.98, 3.23, 50.66], [-2.96, 3.65, 50.72], [-2.97, 8.12, 50.75], [2.65, 4.17, 50.73], [-0.48, 1.91, 50.89], [-0.59, 6.44, 50.65], [-5.33, 5.34, 50.86], [1.97, 6.55, 49.22], [-3.88, 11.45, 49.54], [-6.39, 7.88, 49.57], [0.17, 4.0, 49.23], [-4.27, 9.06, 49.35], [-2.14, 3.09, 48.82], [-0.05, 6.07, 48.81], [-6.15, 5.92, 49.33], [-1.86, 5.53, 48.64], [-4.35, 6.43, 48.68], [-1.83, 10.0, 48.68], [-0.15, 7.94, 48.65], [1.16, 2.93, 47.2], [3.37, 5.98, 47.23], [-3.16, 6.12, 47.22], [-1.04, 9.06, 47.22], [-5.18, 9.7, 47.32], [-0.95, 2.25, 47.18], [-3.48, 4.02, 47.22], [-2.67, 7.93, 47.17], [-6.94, 6.49, 47.26], [0.71, 5.51, 47.23], [-4.38, 6.48, 45.81], [-1.87, 5.55, 45.81], [-0.17, 7.96, 45.81], [-1.87, 10.01, 45.81], [-2.08, 3.04, 45.48], [-4.18, 8.99, 45.48], [-6.28, 6.01, 45.48], [0.03, 6.01, 45.48], [-3.97, 11.49, 45.15], [1.93, 6.48, 45.15], [0.23, 4.07, 45.15], [-6.48, 7.96, 45.15], [-1.02, 8.98, 43.71], [-3.12, 6.01, 43.71], [3.18, 6.01, 43.71], [1.08, 3.04, 43.71], [-3.14, 3.79, 43.71], [-3.11, 8.23, 43.71], [2.8, 4.05, 43.7], [-0.65, 2.04, 43.71], [-0.64, 6.49, 43.71], [-5.61, 5.53, 43.71], [1.93, 6.48, 42.26], [-3.97, 11.49, 42.26], [-6.48, 7.96, 42.27], [0.23, 4.07, 42.26], [-4.18, 8.98, 41.93], [-2.08, 3.04, 41.93], [0.03, 6.01, 41.93], [-6.28, 6.01, 41.94], [-1.87, 5.55, 41.6], [-4.38, 6.48, 41.61], [-1.87, 10.01, 41.6], [-0.18, 7.96, 41.61], [1.08, 3.04, 40.16], [3.18, 6.01, 40.16], [-3.13, 6.01, 40.16], [-1.03, 8.99, 40.16], [-5.24, 9.74, 40.16], [-1.01, 2.29, 40.16], [-3.5, 4.05, 40.16], [-2.75, 7.98, 40.16], [-6.94, 6.49, 40.16], [0.69, 5.53, 40.16], [-4.38, 6.48, 38.72], [-1.87, 5.55, 38.72], [-0.17, 7.96, 38.72], [-1.87, 10.01, 38.72], [-2.08, 3.04, 38.39], [-4.18, 8.99, 38.39], [-6.28, 6.01, 38.39], [0.03, 6.01, 38.39], [-3.97, 11.49, 38.06], [1.93, 6.48, 38.06], [0.23, 4.07, 38.06], [-6.48, 7.96, 38.06], [-0.98, 8.96, 36.69], [-2.9, 6.0, 36.59], [3.11, 6.01, 36.64], [0.99, 3.02, 36.69], [-3.1, 3.77, 36.57], [-3.07, 8.22, 36.64], [2.81, 4.05, 36.62], [-0.58, 1.97, 36.68], [-0.6, 6.48, 36.62], [-5.69, 5.53, 36.59], [1.93, 6.43, 35.23], [-3.98, 11.48, 35.11], [-6.49, 7.95, 35.24], [0.24, 4.03, 35.19], [-4.28, 9.03, 34.96], [-2.17, 3.07, 34.58], [0.12, 5.93, 34.62], [-6.38, 6.09, 34.91], [-1.8, 5.5, 34.45], [-4.34, 6.58, 34.62], [-1.96, 9.95, 34.53], [-0.09, 7.91, 34.41], [1.05, 3.04, 33.29], [3.26, 5.92, 33.07], [-3.32, 6.06, 33.2], [-1.04, 9.08, 33.23], [-5.16, 9.45, 33.01], [-0.93, 2.16, 33.06], [-3.62, 4.15, 33.16], [-2.39, 7.73, 32.9], [-6.85, 6.63, 33.08], [0.91, 5.39, 33.06], [-4.41, 6.49, 31.8], [-1.69, 9.86, 31.62], [-3.74, 8.85, 31.32], [-6.33, 5.75, 31.46], [-3.97, 11.15, 31.3], [-6.29, 6.51, 29.9]], "largest_force_eV_per_A": 0.032}, "notes_on_the_results": {"warnings": ["Spin–orbit coupling may close or invert PbS's gap, so its edges may be out by a few tenths of an eV.", "Gd₂Ti₂O₇'s bare levels, and so the dipole, are those of its partly filled plane, and may be far from a real surface's. So may the line-up, where the crystals hardly bond.", "In r²SCAN's narrower gaps the two crystals' bands overlap, so charge that passes between them may make the offsets too small.", "The joined cell has rearranged, moving an atom of O in Gd₂Ti₂O₇ by 1.8 Å, and another search could end elsewhere.", "The comparison with measurements had no search of the whole zone, and took every spin–orbit shift from r²SCAN, so it doesn't test how the edges of PbS are found here."]}, "run_times": ["structure search with the learned potential PET-MAD and D3 (198 atoms): 548 s on 16 vCPUs (AMD EPYC).", "r²SCAN+rVV10 potentials and edges of a bulk crystal in our DFT code (2 atoms): 5 s on 16 vCPUs (AMD EPYC).", "HSE06 band edges of a bulk crystal in our DFT code (2 atoms): 8 s on 16 vCPUs (AMD EPYC).", "r²SCAN+rVV10 potentials and edges of a bulk crystal in our DFT code (22 atoms): 9 s on 16 vCPUs (AMD EPYC).", "HSE06 band edges of a bulk crystal in our DFT code (22 atoms): 91 s on 60 vCPUs (AMD EPYC).", "r²SCAN+rVV10 relaxation of a slab in our DFT code, 2 runs (132 to 198 atoms): 1,401 to 4,348 s each on 16 vCPUs (AMD EPYC).", "r²SCAN+rVV10 single point of a slab in our DFT code, 2 runs (132 to 198 atoms): 331 to 4,385 s each on 16 vCPUs (Intel Xeon).", "r²SCAN+rVV10 relaxation of a slab in our DFT code (66 atoms): 61 s on 16 vCPUs (Intel Xeon).", "r²SCAN+rVV10 single point of a slab in our DFT code (66 atoms): 34 s on 16 vCPUs (AMD EPYC).", "HSE06 band edges of PbS, at listed points and over the zone, in our DFT code (2 atoms): 9 s on 16 vCPUs (AMD EPYC).", "HSE06 band edges of PbS over the zone, without and with spin–orbit coupling, each started from r²SCAN, in our DFT code (2 atoms): 54 s on 16 vCPUs (Intel Xeon).", "HSE06 band edges of Gd₂Ti₂O₇, at listed points and over the zone, in our DFT code (22 atoms): 23 s on 16 vCPUs (AMD EPYC)."]}